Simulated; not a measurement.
{"series": "The slip by 1/3[-1 2 -1 0] on (1 0 -1 0) in hcp Zr, by biaxial strain", "what_changes": "the biaxial strain", "about": "These values are gathered from the members' own records, and the series may have further members that aren't given here. A pair of members is compared in the methods that have both. The methods disagree on it if two put it in opposite orders, each by more than any stated margin, and it's otherwise too close to tell if one is within that margin. Signs are counted likewise. A percentage is null where the mean size is within the margin. Agreement between methods doesn't show that they're right.", "quantities": [{"quantity": "the highest energy on the straight path, in mJ/m²", "methods_and_checks": [{"for": ["−2% of biaxial strain", "+2% of biaxial strain"], "about": "r²SCAN relaxed a member in the DFT code, with plane waves and PAW, and any other functional is a single point on that structure, scaled to its own volume but for HSE06 and TASK. The strain lies in the fault's plane, and the crystal is free along the normal. The energy of slip hasn't been checked against measurements. The effect of strain or of carriers hasn't been checked against measurements."}, {"for": ["none"], "about": "r²SCAN relaxed a member in the DFT code, with plane waves and PAW, and any other functional is a single point on that structure, scaled to its own volume but for HSE06 and TASK. The energy of slip hasn't been checked against measurements."}], "members": [{"member": "−2% of biaxial strain", "r2SCAN": 148.0, "PBEsol": 85.5, "RPBE": 132.0, "LDA": 51.6}, {"member": "none", "r2SCAN": 239.0, "PBEsol": 191.0, "RPBE": 225.0, "LDA": 163.0}, {"member": "+2% of biaxial strain", "r2SCAN": 318.0, "PBEsol": 288.0, "RPBE": 311.0, "LDA": 267.0}], "agreement": {"margin": 5.0, "all methods": {"on_each_member's_sign": {"agree": 3, "disagree": 0}, "on_each_pair's_order": {"agree": 3, "disagree": 0}}, "PBEsol against r2SCAN": {"on_each_member's_sign": {"agree": 3, "disagree": 0}, "on_each_pair's_order": {"agree": 3, "disagree": 0}, "mean_difference": -46.8, "mean_absolute_difference_as_percent_of_the_mean_size": 19.9, "mean_absolute_difference_in_changes_between_members_as_percent_of_their_mean_size": 19.1}, "RPBE against r2SCAN": {"on_each_member's_sign": {"agree": 3, "disagree": 0}, "on_each_pair's_order": {"agree": 3, "disagree": 0}, "mean_difference": -12.3, "mean_absolute_difference_as_percent_of_the_mean_size": 5.2, "mean_absolute_difference_in_changes_between_members_as_percent_of_their_mean_size": 5.3}, "LDA against r2SCAN": {"on_each_member's_sign": {"agree": 3, "disagree": 0}, "on_each_pair's_order": {"agree": 3, "disagree": 0}, "mean_difference": -74.5, "mean_absolute_difference_as_percent_of_the_mean_size": 31.7, "mean_absolute_difference_in_changes_between_members_as_percent_of_their_mean_size": 26.7}}}]}